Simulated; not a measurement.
{"material": "P4₂/mnm MgF₂(100) on Pm-3m SrZrO₃(100)", "family": "junctions of semiconductors and insulators", "design": {"substrate": "SrZrO3 Pm-3m", "film": "MgF2", "fit": 1}, "method": "One abrupt interface between two stoichiometric slabs in vacuum, at 0 K, with the film strained to the substrate. Indices are on the axes of each space group's standard setting. Each crystal was relaxed beforehand in r²SCAN+rVV10 in VASP. The learned potential PET-MAD ranked its faces and endings, and with D3 chose the arrangement, and but for magnetic metals and some other magnets set the film's thinning and inner displacements and each slab's far face, which DFT holds as they are. r²SCAN+rVV10 in our DFT code (PAW, 480 eV, dipole correction) relaxed up to 6 Å on each side of the interface, and the same atoms of each slab alone, for up to three pairs of endings. The values are those of the pair with the highest work of separation less the cost of its two cuts, which is the potential's less what the bare slabs gain in DFT. Band edges are those of the unstrained bulk crystals in HSE06, plus any spin–orbit shift from r²SCAN in VASP, lined up by the atoms' potentials in each slab's middle, and followed to the interface along any field there.", "check_against_measurements": {"summary": "The valence offsets were compared with published measurements on 103 pairs, whatever face was measured, and the conduction offsets on 40, many of them derived from measured gaps. They were 0.91 and 0.93 eV off (root mean square). Half of the valence offsets were within 0.38 eV, but 19 missed by over 1 eV, and the worst by 3.9 eV. Sorted afterwards, those with a face that is said to be made neutral by a partly filled plane, or with a warning of a field, did no better than predicting no change, and those with a gap of over 6 eV were about 1.2 eV off. The work and the dipole are unchecked. About a fifth of the library was added after this comparison: most of its magnets, ordered alloys and semimetals, every crystal of over 24 atoms, and those with Pr, Nd or a noble gas.", "properties": {"valence offset": {"bar": "missed, with a mean error in a change of 0.92 eV, against a bar of 0.35 and 1.76 for predicting no change", "least_change_taken_as_resolved": "0.95 eV"}, "conduction offset": {"bar": "missed, with a mean error in a change of 0.70 eV, against a bar of 0.35 and 1.42 for predicting no change", "least_change_taken_as_resolved": "0.95 eV"}}}, "warnings": ["Nothing tests how far the two crystals would react in time, or whether this interface could be grown. Other faces, endings or oxygen contents can give very different values."], "substrate": {"formula": "SrZrO3", "space_group": "Pm-3m", "lattice_lengths_A": [4.14, 4.14, 4.14], "face": "(100)", "cells_in_the_ending": 1, "outer_planes_before_relaxing": "ZrO₂, SrO at 2.1 Å", "on_the_relaxed_bare_face": "each element's outermost atom lies at a depth of 0.0 Å for O, 0.3 Å for Zr and 2.2 Å for Sr", "hse06_gap_eV": 4.85, "r2scan_rvv10_gap_without_spin_orbit_coupling_eV": 3.9, "spin_orbit_coupling_included": true, "bare_ionisation_energy_eV": 6.13, "bare_electron_affinity_eV": 1.28}, "film": {"formula": "MgF2", "space_group": "P4_2/mnm", "lattice_lengths_A": [4.586, 4.586, 3.027], "face": "(100)", "cells_in_the_ending": 1, "outer_planes_before_relaxing": "F, Mg at 0.9 Å, F at 1.8 Å, F at 2.3 Å", "on_the_relaxed_bare_face": "each element's outermost atom lies at a depth of 0.0 Å for F and 1.0 Å for Mg", "note": "The lattice lengths are the unstrained crystal's, and the bare levels the strained film's.", "hse06_gap_eV": 9.63, "r2scan_rvv10_gap_without_spin_orbit_coupling_eV": 8.14, "spin_orbit_coupling_included": false, "bare_ionisation_energy_eV": 11.65, "bare_electron_affinity_eV": 2.01}, "fit": "4 cells of MgF₂(100) on 3 of SrZrO₃(100), with [001] along [011], in 51.4 Å² and 171 atoms; the film is strained by −3.3% and −4.3% in the plane and +4.3% along its normal", "values": {"valence_offset_eV": -3.6, "conduction_offset_eV": 1.19, "work_of_separation_J_per_m2": 0.99, "shortest_distance_across_A": 2.12, "interface_dipole_eV": 1.92, "alignment": "straddling (type I), with the lower conduction edge in SrZrO₃ and the higher valence edge in SrZrO₃"}, "standard_errors": {}, "definitions": {"valence_offset_eV": "The film's valence edge less the substrate's.", "conduction_offset_eV": "The film's conduction edge less the substrate's.", "work_of_separation_J_per_m2": "The energy to part the interface into two relaxed slabs, with the film still strained.", "shortest_distance_across_A": "The shortest distance between an atom of the substrate and one of the film.", "interface_dipole_eV": "How far joining raises the film's levels against the substrate's, from where a common vacuum level puts them."}, "search": ["the learned potential PET-MAD, with D3's dispersion, relaxed 32 placings of 2 pairs of endings, and has a work of separation of 1.08 J/m² for this one", "SrZrO₃ ends, before relaxing and in one cell of its face, in ZrO₂, SrO at 2.1 Å", "MgF₂ ends, before relaxing and in one cell of its face, in F, Mg at 0.9 Å, F at 1.8 Å, F at 2.3 Å"], "other_endings": ["in the same DFT with SrZrO₃ ending in SrO, ZrO₂ at 2.1 Å, which ranks 0.05 J/m² behind: valence offset −3.80 eV, conduction offset +0.98 eV, dipole +2.43 eV and work of separation 0.91 J/m², with a bare ionisation energy of 5.41 eV for SrZrO₃ and Mg–O nearest across (its joined cell's furthest atom, of Mg, moved 1.24 Å; less sure, for a rearranged joined cell)"], "bonding": "shortest distance across 2.12 Å (Mg–O, the film's atom first); contacts within 1.17 times their covalent radii and 0.7 Å of both atoms' shortest: Mg–O 3.9 per nm² at 2.12 Å, F–Zr 5.8 per nm² at 2.19–2.47 Å", "structure": {"cell_A": [[4.14, 4.14, 0.0], [-8.28, 4.14, 0.0], [0.0, 0.0, 53.76]], "symbols": "Sr O Zr O O Sr O Zr O O Sr O Zr O O Sr O Zr O O Sr O Zr O O Sr O Zr O O Sr O Zr O O Sr O Zr O O Sr O Zr O O Sr O Zr O O Sr O Zr O O Sr O Zr O O Sr O Zr O O Sr O Zr O O Sr O Zr O O F Mg F F Mg F F Mg F F Mg F F Mg F F Mg F F Mg F F Mg F F Mg F F Mg F F Mg F F Mg F F Mg F F Mg F F Mg F F Mg F F Mg F F Mg F F Mg F F Mg F F Mg F F Mg F F Mg F F Mg F F Mg F F Mg F F Mg F F Mg F F Mg F F Mg F F Mg F F Mg F", "substrate_atoms": 75, "positions_from_the_learned_potential_A": [[-4.13, 4.15, 7.59], [-2.09, 6.19, 7.28], [-2.07, 6.21, 9.31], [-4.14, 6.2, 9.36], [-2.07, 4.14, 9.36], [-4.14, 4.14, 11.5], [-2.07, 6.21, 11.44], [-2.07, 6.21, 13.49], [-4.14, 6.21, 13.49], [-2.07, 4.14, 13.49], [-4.14, 4.14, 15.56], [-2.07, 6.21, 15.56], [-2.07, 6.21, 17.63], [-4.14, 6.21, 17.63], [-2.07, 4.14, 17.63], [-4.14, 4.14, 19.7], [-2.07, 6.21, 19.7], [-2.12, 6.16, 21.74], [-4.2, 6.02, 21.9], [-2.29, 4.08, 21.88], [-4.18, 4.14, 23.95], [-1.92, 6.3, 23.72], [-2.06, 6.2, 25.68], [-4.17, 6.21, 25.4], [-2.08, 4.12, 25.47], [-8.27, 4.15, 7.59], [2.05, 2.05, 7.28], [-6.21, 6.21, 9.31], [-0.0, 2.06, 9.36], [-6.21, 4.14, 9.36], [-4.14, 8.28, 11.5], [-6.21, 6.21, 11.44], [2.07, 2.07, 13.49], [0.0, 2.07, 13.49], [-6.21, 4.14, 13.49], [0.0, 0.0, 15.56], [2.07, 2.07, 15.56], [2.07, 2.07, 17.63], [0.0, 2.07, 17.63], [-6.21, 4.14, 17.63], [0.0, 0.0, 19.7], [2.07, 2.07, 19.7], [2.02, 2.12, 21.78], [0.0, 2.49, 21.62], [-6.46, 4.16, 21.75], [-4.08, 8.13, 23.79], [1.72, 2.44, 23.91], [2.04, 2.08, 25.88], [0.01, 2.11, 26.49], [-6.25, 4.19, 25.46], [0.01, 4.15, 7.59], [-2.09, 2.05, 7.28], [-2.07, 2.07, 9.31], [-0.0, 6.2, 9.36], [2.07, 4.14, 9.36], [-0.0, 4.14, 11.5], [-2.07, 2.07, 11.44], [-2.07, 2.07, 13.49], [-4.14, 2.07, 13.49], [2.07, 4.14, 13.49], [0.0, 4.14, 15.56], [-2.07, 2.07, 15.56], [-2.07, 2.07, 17.63], [-4.14, 2.07, 17.63], [2.07, 4.14, 17.63], [0.0, 4.14, 19.7], [-2.07, 2.07, 19.7], [-2.04, 2.02, 21.76], [0.01, 5.92, 21.73], [2.48, 4.14, 21.6], [-0.14, 4.19, 23.78], [-1.74, 1.71, 23.87], [-2.04, 2.02, 25.83], [-4.11, 2.07, 25.58], [2.09, 4.14, 26.5], [-4.61, 2.56, 46.48], [-1.02, 5.18, 45.51], [0.79, 5.44, 44.7], [-1.83, 5.99, 43.93], [-5.65, 3.6, 43.09], [-0.13, 4.29, 42.24], [-4.78, 2.73, 41.56], [-0.99, 5.15, 40.69], [0.71, 5.52, 39.8], [-1.88, 6.04, 39.19], [-5.65, 3.6, 38.3], [-0.11, 4.27, 37.41], [-4.76, 2.71, 36.79], [-0.99, 5.15, 35.91], [0.71, 5.52, 35.02], [-1.88, 6.04, 34.41], [-5.65, 3.6, 33.52], [-0.12, 4.28, 32.68], [-4.75, 2.72, 31.99], [-0.93, 5.09, 31.14], [0.8, 5.44, 30.29], [-1.89, 6.06, 29.77], [-5.62, 3.6, 28.88], [-0.35, 4.52, 28.08], [2.64, 3.59, 46.48], [-6.2, 6.22, 45.51], [-4.39, 6.48, 44.7], [1.27, 2.89, 43.93], [1.6, 4.63, 43.09], [-5.3, 5.32, 42.24], [2.46, 3.77, 41.56], [-6.17, 6.19, 40.69], [-4.47, 6.55, 39.8], [1.22, 2.93, 39.19], [1.59, 4.63, 38.3], [-5.28, 5.3, 37.41], [2.48, 3.75, 36.79], [-6.17, 6.19, 35.91], [-4.47, 6.55, 35.02], [1.22, 2.93, 34.41], [1.59, 4.63, 33.52], [-5.31, 5.33, 32.6], [2.42, 3.81, 31.94], [2.05, 2.11, 31.09], [-4.49, 6.59, 30.24], [1.29, 2.86, 29.36], [1.52, 4.64, 28.52], [-5.2, 5.24, 27.88], [-2.54, 4.63, 46.48], [-3.09, 3.11, 45.51], [-1.28, 3.37, 44.7], [-3.9, 3.92, 43.93], [-3.58, 5.67, 43.09], [-2.2, 2.22, 42.24], [-2.71, 4.8, 41.56], [-3.06, 3.08, 40.69], [-1.36, 3.45, 39.8], [-3.95, 3.97, 39.19], [-3.58, 5.67, 38.3], [-2.18, 2.2, 37.41], [-2.69, 4.78, 36.79], [-3.06, 3.08, 35.91], [-1.36, 3.45, 35.02], [-3.95, 3.97, 34.41], [-3.58, 5.67, 33.52], [-2.18, 2.2, 32.68], [-2.7, 4.77, 31.99], [-3.0, 3.02, 31.14], [-1.28, 3.36, 30.29], [-3.87, 3.89, 29.58], [-3.58, 5.64, 28.9], [-2.36, 2.39, 27.95], [0.57, 1.52, 46.48], [-8.27, 4.15, 45.51], [-6.46, 4.41, 44.7], [-0.8, 0.82, 43.93], [-0.47, 2.56, 43.09], [-3.23, 7.39, 42.24], [0.39, 1.7, 41.56], [-4.1, 8.26, 40.69], [-6.54, 4.48, 39.8], [-0.85, 0.86, 39.19], [-0.48, 2.56, 38.3], [-3.21, 7.37, 37.41], [0.41, 1.68, 36.79], [-4.1, 8.26, 35.91], [-6.54, 4.48, 35.02], [-0.85, 0.86, 34.41], [-0.48, 2.56, 33.52], [-3.24, 7.4, 32.6], [0.35, 1.74, 31.94], [-0.03, 0.05, 31.07], [-6.56, 4.51, 30.24], [-0.79, 0.82, 29.35], [-0.48, 2.64, 28.51], [-2.69, 6.84, 27.68]], "relaxed_positions_A": [[-4.13, 4.15, 7.59], [-2.09, 6.19, 7.28], [-2.07, 6.21, 9.31], [-4.14, 6.2, 9.36], [-2.07, 4.14, 9.36], [-4.14, 4.14, 11.5], [-2.07, 6.21, 11.44], [-2.07, 6.21, 13.49], [-4.14, 6.21, 13.49], [-2.07, 4.14, 13.49], [-4.14, 4.14, 15.56], [-2.07, 6.21, 15.56], [-2.07, 6.21, 17.63], [-4.14, 6.21, 17.63], [-2.07, 4.14, 17.63], [-4.14, 4.14, 19.7], [-2.07, 6.21, 19.7], [-2.12, 6.16, 21.74], [-4.19, 6.04, 21.92], [-2.29, 4.08, 21.89], [-4.18, 4.13, 23.93], [-1.92, 6.31, 23.73], [-2.06, 6.2, 25.68], [-4.17, 6.21, 25.4], [-2.08, 4.12, 25.47], [-8.27, 4.15, 7.59], [2.05, 2.05, 7.28], [-6.21, 6.21, 9.31], [-0.0, 2.06, 9.36], [-6.21, 4.14, 9.36], [-4.14, 8.28, 11.5], [-6.21, 6.21, 11.44], [2.07, 2.07, 13.49], [0.0, 2.07, 13.49], [-6.21, 4.14, 13.49], [0.0, 0.0, 15.56], [2.07, 2.07, 15.56], [2.07, 2.07, 17.63], [0.0, 2.07, 17.63], [-6.21, 4.14, 17.63], [0.0, 0.0, 19.7], [2.07, 2.07, 19.7], [2.02, 2.12, 21.78], [0.0, 2.48, 21.63], [-6.44, 4.16, 21.76], [-4.09, 8.14, 23.78], [1.72, 2.43, 23.91], [2.04, 2.08, 25.88], [-0.0, 2.11, 26.5], [-6.26, 4.2, 25.47], [0.01, 4.15, 7.59], [-2.09, 2.05, 7.28], [-2.07, 2.07, 9.31], [-0.0, 6.2, 9.36], [2.07, 4.14, 9.36], [0.0, 4.14, 11.5], [-2.07, 2.07, 11.44], [-2.07, 2.07, 13.49], [-4.14, 2.07, 13.49], [2.07, 4.14, 13.49], [0.0, 4.14, 15.56], [-2.07, 2.07, 15.56], [-2.07, 2.07, 17.63], [-4.14, 2.07, 17.63], [2.07, 4.14, 17.63], [0.0, 4.14, 19.7], [-2.07, 2.07, 19.7], [-2.04, 2.03, 21.76], [0.01, 5.94, 21.74], [2.47, 4.14, 21.6], [-0.13, 4.18, 23.79], [-1.75, 1.71, 23.87], [-2.05, 2.03, 25.83], [-4.11, 2.08, 25.59], [2.08, 4.15, 26.51], [-4.6, 2.56, 46.48], [-1.02, 5.18, 45.51], [0.79, 5.44, 44.7], [-1.83, 5.99, 43.93], [-5.64, 3.59, 43.1], [-0.13, 4.29, 42.24], [-4.78, 2.73, 41.56], [-0.99, 5.15, 40.69], [0.71, 5.52, 39.81], [-1.88, 6.04, 39.19], [-5.65, 3.6, 38.3], [-0.1, 4.27, 37.42], [-4.76, 2.71, 36.8], [-0.99, 5.15, 35.91], [0.71, 5.52, 35.03], [-1.88, 6.04, 34.41], [-5.65, 3.6, 33.52], [-0.11, 4.27, 32.69], [-4.74, 2.7, 32.0], [-0.92, 5.08, 31.13], [0.81, 5.43, 30.3], [-1.9, 6.06, 29.78], [-5.62, 3.59, 28.87], [-0.37, 4.53, 28.09], [2.64, 3.59, 46.48], [-6.19, 6.22, 45.51], [-4.38, 6.48, 44.7], [1.27, 2.88, 43.93], [1.6, 4.63, 43.1], [-5.3, 5.32, 42.24], [2.46, 3.76, 41.56], [-6.17, 6.18, 40.69], [-4.47, 6.55, 39.81], [1.23, 2.93, 39.19], [1.6, 4.63, 38.3], [-5.28, 5.3, 37.42], [2.48, 3.75, 36.8], [-6.17, 6.18, 35.91], [-4.47, 6.55, 35.03], [1.23, 2.93, 34.41], [1.6, 4.63, 33.52], [-5.31, 5.33, 32.61], [2.43, 3.79, 31.95], [2.05, 2.1, 31.07], [-4.49, 6.58, 30.25], [1.29, 2.87, 29.37], [1.52, 4.64, 28.5], [-5.21, 5.24, 27.89], [-2.53, 4.63, 46.48], [-3.09, 3.11, 45.51], [-1.28, 3.37, 44.7], [-3.9, 3.92, 43.93], [-3.57, 5.66, 43.1], [-2.2, 2.22, 42.24], [-2.71, 4.8, 41.56], [-3.06, 3.08, 40.69], [-1.36, 3.45, 39.81], [-3.95, 3.97, 39.19], [-3.58, 5.67, 38.3], [-2.17, 2.2, 37.42], [-2.69, 4.78, 36.8], [-3.06, 3.08, 35.91], [-1.36, 3.45, 35.03], [-3.95, 3.97, 34.41], [-3.58, 5.67, 33.52], [-2.18, 2.2, 32.69], [-2.69, 4.76, 32.0], [-2.99, 3.01, 31.14], [-1.28, 3.35, 30.3], [-3.88, 3.89, 29.61], [-3.57, 5.63, 28.89], [-2.37, 2.39, 27.96], [0.57, 1.52, 46.48], [-8.26, 4.15, 45.51], [-6.45, 4.41, 44.7], [-0.8, 0.81, 43.93], [-0.47, 2.56, 43.1], [-3.23, 7.39, 42.24], [0.39, 1.69, 41.56], [-4.1, 8.25, 40.69], [-6.54, 4.48, 39.81], [-0.84, 0.86, 39.19], [-0.47, 2.56, 38.3], [-3.21, 7.37, 37.42], [0.41, 1.68, 36.8], [-4.1, 8.25, 35.91], [-6.54, 4.48, 35.03], [-0.84, 0.86, 34.41], [-0.47, 2.56, 33.52], [-3.24, 7.4, 32.61], [0.36, 1.73, 31.95], [-0.03, 0.05, 31.06], [-6.56, 4.5, 30.24], [-0.8, 0.82, 29.35], [-0.48, 2.64, 28.49], [-2.7, 6.84, 27.69]], "largest_force_eV_per_A": 0.007}, "run_times": ["structure search with the learned potential PET-MAD and D3 (171 atoms): 323 s on 16 vCPUs (Intel Xeon).", "r²SCAN+rVV10 potentials and edges of a bulk crystal in our DFT code, 2 runs (5 to 6 atoms): 3 to 4 s each on 16 vCPUs (AMD EPYC).", "HSE06 band edges of a bulk crystal in our DFT code, 2 runs (5 to 6 atoms): 5 to 7 s each on 16 vCPUs (AMD EPYC, Intel Xeon).", "r²SCAN+rVV10 relaxation of a slab in our DFT code, 5 runs (75 to 171 atoms): 69 to 778 s each on 16 vCPUs (AMD EPYC, Intel Xeon).", "r²SCAN+rVV10 single point of a slab in our DFT code, 5 runs (75 to 171 atoms): 58 to 283 s each on 16 vCPUs (AMD EPYC, Intel Xeon)."]}